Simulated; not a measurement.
{"formula": "Rb4RhAsCl12", "space_group": "P4/mmm", "property": "orbital make-up of the electronic states", "method": {"name": "r²SCAN+rVV10, with Löwdin's projections of the states", "program": "our DFT code", "known_error": "In our tests on 61 crystals, our DFT code and VASP agreed within 0.05 eV on a centre and 1 point on a share nine times in ten, but another choice of orbitals often changes a share by 10 to 60% of itself, and typically moves a centre by 0.1 eV, or by 0.3 for an early metal's d and 0.7 for a metal's p."}, "notes": ["Our DFT code projects the states on free atoms' orbitals, made orthogonal by Löwdin's method, and our own script averages over energy, so counts and shares are approximate.", "A shell's centre is the mean energy of the middle 80% of its filled states, over all its element's atoms, and its marks are the means around their 10% and 90% points. Its count includes its share of the bonds, so a formally empty shell has one too.", "Energies are from the Fermi level, and states are counted down to −12 eV, or −17 for Rb 4p, As 4s, As 4p and Cl 3p. A shell may have gaps between its marks, so its centre is a mean and needn't be a level. Weight in a distant band can pull a mark far out, and the centre too.", "Densities of states are of both spins, and are converged to about 5%, except beside narrow peaks and in dips. Those at the Fermi level are averaged over about 0.1 eV, so beside a steep edge they take in its tail.", "The empty d shell of Rb isn't projected on, though those of Ca, Sr and Ba are. So the other atoms' figures take in part of that weight, and can read up to about a fifth higher than they would beside one of those three.", "The rest of the states lies in shells that aren't named, such as most elements' outer s, or in no orbital, as between the atoms. Most metals' empty p shells aren't projected on, so their neighbours' counts and shares take in part of that weight.", "These states are calculated without spin–orbit coupling, which would split Rb 4p.", "The remaining notes are on the crystal's structure and ground state.", "Without a U, r²SCAN+rVV10 can turn an insulating oxide or halide with moments into a metal.", "r²SCAN+rVV10 can give a metal moments that are too large, or that the real one lacks, and can choose the wrong order."], "caution": "The crystal's structure or ground state is in some doubt; see the notes after the results.", "structure": {"cell": {"a": 6.9, "c": 9.841}, "sites": [["Rb", "4i", 0, 0.5, 0.2348], ["Rh", "1a", 0, 0, 0], ["As", "1d", 0.5, 0.5, 0.5], ["Cl", "2g", 0, 0, 0.2393], ["Cl", "2h", 0.5, 0.5, 0.2656], ["Cl", "4j", 0.2399, 0.2399, 0], ["Cl", "4k", 0.2635, 0.2635, 0.5]], "relaxed_in": "r²SCAN+rVV10", "starting_structure": "a guess, made by putting other elements into another crystal's structure, and relaxing or resizing it with learned potentials"}, "values": {"filled_shells": {"Rb 4p": {"electrons_per_atom": 6.0, "centre_eV": -9.44, "lower_mark_eV": -9.5, "upper_mark_eV": -9.4}, "Rh 4d": {"electrons_per_atom": 7.5, "centre_eV": -2.24, "lower_mark_eV": -4.2, "upper_mark_eV": -0.2}, "As 4s": {"electrons_per_atom": 1.0, "centre_eV": -10.63, "lower_mark_eV": -10.9, "upper_mark_eV": -4.6}, "As 4p": {"electrons_per_atom": 2.4, "centre_eV": null, "lower_mark_eV": null, "upper_mark_eV": -5.8}, "Cl 3p": {"electrons_per_atom": 5.4, "centre_eV": -2.6, "lower_mark_eV": -4.7, "upper_mark_eV": -1.1}}, "states_at_the_fermi_level_per_eV_per_atom": 0.27, "mean_states_per_eV_per_atom_in_ranges_from_the_fermi_level": {"−1.5 to 0 eV": 0.59, "−0.3 to 0 eV": 0.76, "0 to 0.3 eV": 0.35, "0 to 1.5 eV": 0.074}, "shares_at_the_fermi_level_percent": {"Cl 3p": 55, "Rh 4d": 30, "As 4s": 13, "the rest": 2}, "states_at_the_fermi_level_per_eV_per_atom_of_its_element": {"Rh 4d": 1.46, "As 4s": 0.65, "As 4p": 0.003, "Cl 3p": 0.23}}, "ground_state": {"method": "r²SCAN+rVV10", "program": "our DFT code", "energy_above_hull_meV_per_atom": 0, "magnetic_order": "ferromagnetic", "kind_of_order_is_decided_in_this_method": false}, "notes_on_the_results": {"notes": ["Part of As 4p lies far down, among the s bands, which pull its lower mark down to −15.8 eV, and can pull its centre too, which comes out at −8.31 eV, so neither is given as a value.", "Within 1.5 eV of the Fermi level the density of states, per eV and atom and averaged over about 0.1 eV, is highest (1.37) at −1.10 eV. It stays above half of that from −2.12 to −0.98 eV, which reaches beyond those 1.5 eV. Within 1.5 eV of the Fermi level it is lowest (0.000) at +1.15 eV.", "The remaining notes are on the crystal's structure and ground state.", "The magnetic order is undecided, since the lowest states are too close to rank with confidence.", "The ground state's Fermi level lies about 0.4 eV below a gap of about 1.6 eV, with 2 holes between them for every 18 atoms."]}, "run_times": {"this_property": ["Our DFT code, r²SCAN+rVV10 single point with density of states (18 atoms, 100 k-points, 700-point k-mesh for the density of states, spin-polarised): 1.8 min on 16 vCPUs (Intel Xeon)."]}}